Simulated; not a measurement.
{"material": "Fd-3m LiZn(111) on Pnma Sn₂S₃(001)", "family": "metals on semiconductors and insulators", "design": {"substrate": "Sn2S3", "film": "LiZn", "fit": 1}, "method": "One abrupt interface between two stoichiometric slabs in vacuum, at 0 K, with the film strained to the substrate. Indices are on the axes of each space group's standard setting. Each crystal was relaxed beforehand in r²SCAN+rVV10 in VASP. The learned potential PET-MAD ranked its faces and endings, and with D3 chose the arrangement, and but for magnetic metals and some other magnets set the film's thinning and inner displacements and each slab's far face, which DFT holds as they are. r²SCAN+rVV10 in our DFT code (PAW, 480 eV, dipole correction) relaxed up to 6 Å on each side of the interface, and the same atoms of each slab alone, for up to three pairs of endings. The values are those of the pair with the highest work of separation less the cost of its two cuts, which is the potential's less what the bare slabs gain in DFT. Band edges are those of the unstrained bulk crystals in HSE06, plus any spin–orbit shift from r²SCAN in VASP, lined up by the atoms' potentials in each slab's middle, and followed to the interface along any field there.", "check_against_measurements": {"summary": "The barriers were compared with published measurements on 249 pairs, whatever face was measured and with a pair's two barriers related by its measured gap, and were 0.45 eV off for electrons and 0.53 for holes (root mean square), with the largest misses on wide gaps. Their differences between two substrates under one metal beat predicting none, though for electrons only narrowly without the gaps of over 5 eV, but those between two metals on one substrate didn't: they were 0.44 eV off against 0.38, though 70% of those measured at 0.2 eV or more had the right sign. The works were compared with those of 62 pairs, mostly from liquid drops on ceramics or glass and then raised by 28% (the median by which the solid metals' calculated surface energies exceed their liquids' measured surface tensions), and were 0.76 J/m² too high on average, most of all on nitrides, SiC and diamond, and their differences were worse than predicting none (1.04 against 0.54 J/m²). The dipole is unchecked. Where two metals' barriers were calculated to differ by 0.65 eV or more, the measured difference was typically a third of that, so a ranking of metals is the calculation's, and may not hold in real contacts. The 25 electron barriers that were calculated at 0.6 eV or less, with 1.5 eV or more for holes, were 0.5 eV too low on average. About a fifth of the library was added after this comparison: most of its magnets, ordered alloys and semimetals, every crystal of over 24 atoms, and those with Pr, Nd or a noble gas. Eleven electron barriers with those metals, seven of them Cr's, were then 0.77 eV off, or 0.43 without Cr on BN, which was 2.2 eV too low. Three more were stopped unfinished.", "properties": {"electron barrier": {"bar": "missed, with an error in a change of substrate of 0.63 eV, against a bar of 0.40 and 1.31 for predicting no change", "least_change_taken_as_resolved": "0.65 eV"}, "hole barrier": {"bar": "missed, with an error in a change of substrate of 0.80 eV, against a bar of 0.40 and 1.71 for predicting no change", "least_change_taken_as_resolved": "0.8 eV"}}, "failed": {"a barrier's change between two metals on one substrate": "an error of 0.44 eV, against a bar of 0.40 and 0.38 for predicting no change", "work of separation": "an error in a change of 1.04 J/m², against a bar of 0.45 and 0.54 for predicting no change"}}, "known_limit": "Against measurements of liquid metals on crystals with a gap, this method's works of separation did worse than predicting no change. They are those of ideal, clean faces, and can be many times the measured ones, above all on diamond, SiC and nitrides.", "warnings": ["Nothing tests how far the two crystals would react in time, or whether this interface could be grown. Other faces, endings or oxygen contents can give very different values."], "caution": "Some of these results are doubtful; see the notes after them.", "substrate": {"formula": "Sn2S3", "space_group": "Pnma", "lattice_lengths_A": [8.954, 3.755, 14.103], "face": "(001)", "cells_in_the_ending": 1, "outer_planes_before_relaxing": "S, Sn at 0.6 Å, S at 1.5 Å, Sn at 2.3 Å", "on_the_relaxed_bare_face": "each element's outermost atom lies at a depth of 0.0 Å for S and 0.7 Å for Sn", "hse06_gap_eV": 1.22, "r2scan_rvv10_gap_without_spin_orbit_coupling_eV": 0.81, "spin_orbit_coupling_included": true, "bare_ionisation_energy_eV": 5.61, "bare_electron_affinity_eV": 4.39}, "film": {"formula": "LiZn", "space_group": "Fd-3m", "lattice_lengths_A": [6.076, 6.076, 6.076], "face": "(111)", "cells_in_the_ending": 1, "outer_planes_before_relaxing": "Li, Zn at 0.9 Å, Zn at 1.8 Å, Li at 2.6 Å", "on_the_relaxed_bare_face": "each element's outermost atom lies at a depth of 0.0 Å for Li and 1.1 Å for Zn", "note": "The lattice lengths are the unstrained crystal's, and the bare levels the strained film's.", "bare_work_function_eV": 2.94}, "fit": "4 cells of LiZn(111) on 2 of Sn₂S₃(001), with [1-21] along [010], in 67.3 Å² and 144 atoms; the film is strained by +4.2% and +0.9% in the plane and −0.5% along its normal", "values": {"electron_barrier_eV": 0.44, "hole_barrier_eV": 0.78, "work_of_separation_J_per_m2": 1.01, "shortest_distance_across_A": 2.35, "interface_dipole_eV": -1.89}, "standard_errors": {}, "definitions": {"electron_barrier_eV": "The substrate's conduction edge less the Fermi level.", "hole_barrier_eV": "The Fermi level less the substrate's valence edge.", "work_of_separation_J_per_m2": "The energy to part the interface into two relaxed slabs, with the film still strained.", "shortest_distance_across_A": "The shortest distance between an atom of the substrate and one of the film.", "interface_dipole_eV": "How far joining raises the film's levels against the substrate's, from where a common vacuum level puts them."}, "search": ["the learned potential PET-MAD, with D3's dispersion, relaxed 32 placings, and has a work of separation of 1.10 J/m² for this one", "Sn₂S₃ ends, before relaxing and in one cell of its face, in S, Sn at 0.6 Å, S at 1.5 Å, Sn at 2.3 Å", "LiZn ends, before relaxing and in one cell of its face, in Li, Zn at 0.9 Å, Zn at 1.8 Å, Li at 2.6 Å"], "other_endings": [], "bonding": "shortest distance across 2.35 Å (Zn–S, the film's atom first); contacts within 1.17 times their covalent radii and 0.7 Å of both atoms' shortest: Zn–S 3.0 per nm² at 2.35–2.40 Å, Li–S 10.4 per nm² at 2.37–2.51 Å, Li–Sn 3.0 per nm² at 2.81–2.94 Å", "structure": {"cell_A": [[7.51, 0.0, 0.0], [0.0, 8.954, 0.0], [0.0, 0.0, 56.0]], "symbols": "S Sn S Sn S S Sn S Sn S S Sn S Sn S S Sn S Sn S S Sn S Sn S S Sn S Sn S S Sn S Sn S S Sn S Sn S S Sn S Sn S S Sn S Sn S S Sn S Sn S S Sn S Sn S S Sn S Sn S S Sn S Sn S S Sn S Sn S S Sn S Sn S Li Zn Zn Li Li Zn Zn Li Li Zn Zn Li Li Zn Zn Li Li Zn Zn Li Li Zn Zn Li Li Zn Zn Li Li Zn Zn Li Li Zn Zn Li Li Zn Zn Li Li Zn Zn Li Li Zn Zn Li Li Zn Zn Li Li Zn Zn Li Li Zn Zn Li Li Zn Zn Li", "substrate_atoms": 80, "positions_from_the_learned_potential_A": [[2.81, 7.04, 7.21], [0.94, 8.74, 7.93], [0.93, 4.22, 8.68], [2.81, 5.85, 9.42], [2.81, 1.44, 10.19], [0.94, 7.45, 10.22], [0.94, 3.03, 10.94], [2.82, 4.66, 11.71], [2.82, 0.17, 12.59], [0.94, 1.92, 13.21], [0.94, 6.39, 14.27], [2.82, 4.65, 14.89], [2.82, 0.18, 15.77], [0.94, 7.49, 16.53], [0.94, 3.02, 17.21], [2.82, 5.93, 17.32], [2.82, 1.46, 18.0], [0.94, 8.78, 18.77], [0.94, 4.31, 19.64], [2.82, 2.56, 20.26], [2.82, 7.04, 21.33], [0.94, 8.78, 21.94], [0.94, 4.3, 22.82], [2.82, 5.94, 23.59], [2.82, 1.45, 24.26], [0.94, 7.5, 24.37], [0.94, 3.01, 25.05], [2.82, 4.65, 25.82], [2.82, 0.17, 26.69], [0.94, 1.92, 27.31], [0.94, 6.39, 28.38], [2.82, 4.65, 29.0], [2.8, 0.34, 29.93], [0.92, 7.67, 30.59], [1.07, 3.11, 31.5], [2.85, 6.01, 31.35], [2.84, 1.39, 32.28], [1.03, 8.63, 33.11], [1.07, 4.42, 33.68], [2.77, 2.55, 34.59], [6.57, 7.04, 7.21], [4.69, 8.74, 7.93], [4.69, 4.22, 8.68], [6.57, 5.85, 9.42], [6.57, 1.44, 10.19], [4.69, 7.45, 10.22], [4.69, 3.03, 10.94], [6.57, 4.66, 11.71], [6.57, 0.17, 12.59], [4.69, 1.92, 13.21], [4.69, 6.39, 14.27], [6.57, 4.65, 14.89], [6.57, 0.18, 15.77], [4.69, 7.49, 16.53], [4.69, 3.02, 17.21], [6.57, 5.93, 17.32], [6.57, 1.46, 18.0], [4.69, 8.78, 18.77], [4.69, 4.31, 19.64], [6.57, 2.56, 20.26], [6.57, 7.04, 21.33], [4.69, 8.78, 21.94], [4.69, 4.3, 22.82], [6.57, 5.94, 23.59], [6.57, 1.45, 24.26], [4.69, 7.5, 24.37], [4.69, 3.01, 25.05], [6.57, 4.65, 25.82], [6.57, 0.17, 26.69], [4.69, 1.92, 27.31], [4.69, 6.39, 28.38], [6.57, 4.65, 29.0], [6.55, 0.3, 29.89], [4.69, 7.64, 30.55], [4.58, 3.06, 31.3], [6.53, 5.96, 31.49], [6.53, 1.49, 32.31], [4.58, 8.6, 33.0], [4.63, 4.95, 32.99], [6.65, 3.04, 34.71], [4.78, 3.87, 48.79], [6.02, 6.1, 47.61], [7.25, 3.87, 47.16], [4.73, 3.87, 46.15], [5.96, 6.1, 45.13], [7.19, 3.87, 44.44], [4.67, 3.86, 43.53], [5.93, 6.1, 42.66], [7.18, 3.86, 41.79], [4.67, 3.86, 40.92], [5.89, 6.1, 40.04], [7.16, 3.86, 39.28], [4.65, 3.88, 38.31], [5.78, 6.12, 37.38], [7.13, 3.94, 36.83], [1.28, 7.07, 34.9], [4.78, 8.35, 48.79], [6.02, 1.63, 47.61], [7.25, 8.34, 47.16], [4.73, 8.34, 46.15], [5.96, 1.63, 45.13], [7.19, 8.34, 44.44], [4.67, 8.34, 43.53], [5.93, 1.63, 42.66], [7.18, 8.34, 41.79], [4.67, 8.34, 40.92], [5.91, 1.63, 40.08], [7.13, 8.33, 39.36], [4.54, 8.33, 38.2], [5.79, 1.56, 37.46], [7.03, 8.31, 36.9], [0.77, 1.24, 35.18], [1.02, 6.11, 48.79], [2.26, 8.34, 47.61], [3.49, 6.1, 47.16], [0.98, 6.1, 46.15], [2.21, 8.34, 45.13], [3.44, 6.1, 44.44], [0.92, 6.1, 43.53], [2.17, 8.34, 42.66], [3.42, 6.1, 41.79], [0.92, 6.1, 40.92], [2.15, 8.34, 40.01], [3.34, 6.09, 39.34], [0.8, 6.11, 38.11], [2.04, 8.33, 37.35], [3.27, 6.1, 36.87], [4.59, 8.15, 35.33], [1.02, 1.63, 48.79], [2.26, 3.87, 47.61], [3.49, 1.63, 47.16], [0.98, 1.63, 46.15], [2.21, 3.87, 45.13], [3.44, 1.63, 44.44], [0.92, 1.63, 43.53], [2.17, 3.86, 42.66], [3.42, 1.63, 41.79], [0.92, 1.63, 40.92], [2.16, 3.86, 40.14], [3.36, 1.65, 39.25], [0.83, 1.59, 38.24], [2.13, 3.88, 37.57], [3.26, 1.59, 36.77], [4.55, 3.86, 35.57]], "relaxed_positions_A": [[2.81, 7.04, 7.21], [0.94, 8.74, 7.93], [0.93, 4.22, 8.68], [2.81, 5.85, 9.42], [2.81, 1.44, 10.19], [0.94, 7.45, 10.22], [0.94, 3.03, 10.94], [2.82, 4.66, 11.71], [2.82, 0.17, 12.59], [0.94, 1.92, 13.21], [0.94, 6.39, 14.27], [2.82, 4.65, 14.89], [2.82, 0.18, 15.77], [0.94, 7.49, 16.53], [0.94, 3.02, 17.21], [2.82, 5.93, 17.32], [2.82, 1.46, 18.0], [0.94, 8.78, 18.77], [0.94, 4.31, 19.64], [2.82, 2.56, 20.26], [2.82, 7.04, 21.33], [0.94, 8.78, 21.94], [0.94, 4.3, 22.82], [2.82, 5.94, 23.59], [2.82, 1.45, 24.26], [0.94, 7.5, 24.37], [0.94, 3.01, 25.05], [2.82, 4.65, 25.82], [2.82, 0.17, 26.69], [0.94, 1.92, 27.31], [0.94, 6.39, 28.38], [2.82, 4.65, 29.0], [2.86, 0.33, 29.93], [0.92, 7.68, 30.59], [1.1, 3.11, 31.53], [2.88, 5.98, 31.38], [2.86, 1.38, 32.32], [1.04, 8.71, 33.22], [1.06, 4.4, 33.74], [2.83, 2.58, 34.61], [6.57, 7.04, 7.21], [4.69, 8.74, 7.93], [4.69, 4.22, 8.68], [6.57, 5.85, 9.42], [6.57, 1.44, 10.19], [4.69, 7.45, 10.22], [4.69, 3.03, 10.94], [6.57, 4.66, 11.71], [6.57, 0.17, 12.59], [4.69, 1.92, 13.21], [4.69, 6.39, 14.27], [6.57, 4.65, 14.89], [6.57, 0.18, 15.77], [4.69, 7.49, 16.53], [4.69, 3.02, 17.21], [6.57, 5.93, 17.32], [6.57, 1.46, 18.0], [4.69, 8.78, 18.77], [4.69, 4.31, 19.64], [6.57, 2.56, 20.26], [6.57, 7.04, 21.33], [4.69, 8.78, 21.94], [4.69, 4.3, 22.82], [6.57, 5.94, 23.59], [6.57, 1.45, 24.26], [4.69, 7.5, 24.37], [4.69, 3.01, 25.05], [6.57, 4.65, 25.82], [6.57, 0.17, 26.69], [4.69, 1.92, 27.31], [4.69, 6.39, 28.38], [6.57, 4.65, 29.0], [6.51, 0.32, 29.86], [4.7, 7.63, 30.57], [4.6, 3.02, 31.32], [6.51, 5.94, 31.48], [6.56, 1.48, 32.28], [4.63, 8.6, 33.04], [4.66, 4.92, 32.98], [6.67, 2.97, 34.73], [4.72, 3.87, 48.82], [5.96, 6.1, 47.64], [7.19, 3.86, 47.19], [4.68, 3.86, 46.18], [5.9, 6.1, 45.16], [7.14, 3.86, 44.47], [4.62, 3.86, 43.57], [5.87, 6.1, 42.69], [7.12, 3.86, 41.82], [4.62, 3.86, 40.95], [5.89, 6.08, 40.07], [7.14, 3.86, 39.29], [4.61, 3.88, 38.32], [5.76, 6.1, 37.4], [7.12, 3.93, 36.83], [1.27, 7.09, 34.92], [4.72, 8.35, 48.82], [5.96, 1.62, 47.64], [7.19, 8.34, 47.19], [4.68, 8.34, 46.18], [5.9, 1.63, 45.16], [7.14, 8.34, 44.47], [4.62, 8.34, 43.57], [5.87, 1.62, 42.69], [7.12, 8.34, 41.82], [4.62, 8.34, 40.95], [5.9, 1.63, 40.1], [7.11, 8.32, 39.38], [4.52, 8.32, 38.22], [5.76, 1.58, 37.48], [7.01, 8.31, 36.9], [0.83, 1.26, 35.22], [0.97, 6.11, 48.82], [2.2, 8.34, 47.64], [3.43, 6.1, 47.19], [0.92, 6.1, 46.18], [2.15, 8.34, 45.16], [3.38, 6.1, 44.47], [0.86, 6.1, 43.57], [2.11, 8.34, 42.69], [3.37, 6.1, 41.82], [0.86, 6.1, 40.95], [2.14, 8.35, 40.05], [3.33, 6.09, 39.35], [0.78, 6.1, 38.12], [2.03, 8.34, 37.37], [3.25, 6.08, 36.86], [4.55, 8.21, 35.39], [0.97, 1.63, 48.82], [2.2, 3.86, 47.64], [3.43, 1.62, 47.19], [0.92, 1.62, 46.18], [2.15, 3.86, 45.16], [3.38, 1.62, 44.47], [0.86, 1.62, 43.57], [2.11, 3.86, 42.69], [3.37, 1.62, 41.82], [0.86, 1.62, 40.95], [2.13, 3.85, 40.16], [3.33, 1.65, 39.25], [0.8, 1.6, 38.25], [2.09, 3.86, 37.59], [3.26, 1.62, 36.77], [4.6, 3.87, 35.58]], "largest_force_eV_per_A": 0.019}, "notes_on_the_results": {"warnings": ["The joined cell has rearranged, moving an atom of Li in LiZn by 1.3 Å, and another search could end elsewhere."]}, "run_times": ["structure search with the learned potential PET-MAD and D3 (144 atoms): 248 s on 16 vCPUs (AMD EPYC).", "r²SCAN+rVV10 potentials and edges of a bulk crystal in our DFT code (20 atoms): 20 s on 16 vCPUs (AMD EPYC).", "HSE06 band edges of a bulk crystal in our DFT code (20 atoms): 7 s on 60 vCPUs (AMD EPYC).", "r²SCAN+rVV10 relaxation of a slab in our DFT code, 3 runs (64 to 144 atoms): 50 to 410 s each on 16 vCPUs (AMD EPYC, Intel Xeon).", "r²SCAN+rVV10 single point of a slab in our DFT code, 3 runs (64 to 144 atoms): 57 to 762 s each on 16 vCPUs (AMD EPYC, Intel Xeon)."]}